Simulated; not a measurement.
{"formula": "Fr2NaRuF6", "space_group": "Fm-3m", "property": "Bader charges", "method": {"name": "r²SCAN, with Bader's analysis of the density", "program": "our DFT code", "known_error": "In our tests on over 100 crystals, our DFT code's and VASP's mean charges of an element differed by 0.01 e in the median, and by about 0.3 e at most, in perchlorates, where our DFT code's match a calculation with all the electrons."}, "notes": ["A Bader charge is not an oxidation state: in a salt it's usually smaller, and in an alloy it also counts how the atoms share the space.", "Our own script averages the atoms' charges, and gives any maximum of the density on a bond between two like atoms of a non-metal or metalloid to those atoms.", "The values leave out spin–orbit coupling.", "The remaining notes are on the crystal's structure and ground state.", "Nearly all the compounds of Fr from which the hull is built are copies of like elements' compounds, so a missing competing phase is likelier than usual.", "The magnetic orders were compared without spin–orbit coupling, which is strong on Ru, and can change which is lowest.", "r²SCAN can choose the wrong magnetic order, or give one to a crystal that really has none."], "caution": "The crystal's structure or ground state is in some doubt; see the notes after the results.", "values": {"mean_charges_e": {"Fr": 0.94, "Na": 0.92, "Ru": 1.77, "F": -0.76}, "mean_basin_volumes_Å3": {"Fr": 34.0, "Na": 8.9, "Ru": 12.1, "F": 14.5}}, "structure": {"cell": {"a": 8.892}, "sites": [["Fr", "8c", 0.25, 0.25, 0.25], ["Na", "4a", 0, 0, 0], ["Ru", "4b", 0.5, 0.5, 0.5], ["F", "24e", 0.2723, 0, 0]], "relaxed_in": "r²SCAN", "starting_structure": "a guess, made by putting other elements into another crystal's structure, with its cell estimated from like compounds, by learned potentials and a fit to DFT's volumes"}, "ground_state": {"method": "r²SCAN", "program": "our DFT code", "energy_above_hull_meV_per_atom": 10, "magnetic_order": "ferromagnetic", "kind_of_order_is_decided_in_this_method": false}, "notes_on_the_results": {"notes": ["The remaining notes are on the crystal's structure and ground state.", "The magnetic order is undecided, since the lowest states are too close to rank with confidence.", "The gap depends on the order: in r²SCAN and on the same k-points, another state, with opposed spins and no net moment, has a gap that is 0.06 eV wider.", "A distortion to a lower symmetry strains the crystal by up to 0.6% and shifts atoms by up to 0.04 Å, which is averaged out in the structure that is given.", "Without a U, the gap in r²SCAN of a compound with moments on an open d shell can be several times too narrow."]}, "run_times": {"this_property": ["Our DFT code, r²SCAN single point with Bader charges (10 atoms, 6×6×6 k-mesh, spin-polarised): 41 s on 4 vCPUs (Intel Xeon)."]}}